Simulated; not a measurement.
{"property": "nucleation of a metal on a surface: a small cluster, flat against heaped", "metal": "Ta", "atoms": 3, "substrate": "monolayer MoTe₂", "series": ["Ta clusters on monolayer MoTe₂, by the number of atoms", "Clusters of 3 atoms on monolayer MoTe₂, by the metal", "Clusters of 3 Ta atoms, by the substrate"], "slab": "It's one free-standing layer. Its cell has 48 atoms.", "method": "Plane-wave PAW DFT, with a dipole correction, a 2×2 k-mesh and 0.03 eV of Gaussian smearing, from which the energies are extrapolated to none. r²SCAN+rVV10 (cutoff 450 eV) chose the structures. PBEsol (420 eV) and rev-vdW-DF2 (420 eV) relaxed those again wherever they give a value, with no wider search. Each of these has its own lattice constant. In the DFT code each final energy had a search for lower electronic states with collinear spins, which doesn't try every magnetic order. There is no spin–orbit, zero-point or thermal term, and no vibrations were calculated. The free atom is in each method's lowest state, which needn't be the real atom's.", "search": "The learned potentials PET-MAD-S v1.6.0 and PET-OMat-S v1.0.0 (with D3) and a third one relaxed 370 random, grown and altered starts, and any that split or came within 4.3 Å of its periodic image was dropped. r²SCAN+rVV10 at 450 eV on a 1×1 k-mesh shifted off Γ began to relax 15 of their low structures, and went on with 6, of which 3 had the full settings. A potential also chose some of the relaxations' steps, but every structure here ends on DFT's own forces (at most 0.06 eV/Å, or 0.08 in the other relaxed methods).", "definitions": "A cluster is heaped if an atom sits on top of others, or stands over 1.2 Å above one and clearly further from the slab, so an upright one counts. Any other is called flat, and can be tilted, puckered or even three-dimensional. Either may be a saddle. One under which a bond of the slab has parted counts apart, as reacted. Reactions, alloying and defects weren't searched for. But for their difference, the energies are of the lower of flat and heaped, and a positive binding is a gain.", "known_errors": "This method missed our own marks against measurements. In r²SCAN+rVV10, dimers' binding on metals had a median error of 47% (0.09 eV; always guessing the measured median gives 34%), too strong in 6 of 14, with the right sign in 10 of 11 changes over 0.1 eV. Lone atoms' binding, nearly all on metals, had a median error of 26% (0.53 eV; always guessing the measured median gives 15%), too strong in 21 of 26, with the right sign in 48 of 62 changes over 0.1 eV. Whether the flat cluster of six is the lower gave the observed wetting in 50 of 59 pairs, and wrongly said 'wets' in 9 and 'does not wet' in 0, while guessing that metals alone are wetted gets 50. No nitride, silica or passivated face was among these. A search of twice the effort from another seed, on 25 random pairs of this sort, ended over 0.1 eV lower for 8 of 129 structures and as much higher for 1 (by at most 1.2 eV, or 11% of that one's binding against free atoms). It found 6 forms that the first hadn't, and missed 3. With a denser mesh (and a metal one layer thicker) or a wider sheet, the binding per atom of 12 clusters of four against free atoms moved by at most 0.09 eV (2%). Heaped less flat moved by at most 0.11 eV (10% of its mean size), but for one case whose new search missed the lowest heap, by 2.0 eV.", "doubts": ["Some of these results are doubtful; see the notes after them."], "energies_eV": {"heaped less flat, for the whole cluster (positive if flat is lower)": {"r²SCAN+rVV10": 0.99, "PBEsol": 1.02, "rev-vdW-DF2": 0.77}, "binding per atom, against lone adatoms": {"r²SCAN+rVV10": 2.03}, "binding of the last atom, against a lone adatom": {"r²SCAN+rVV10": 3.92}, "energy per atom over the bulk metal": {"r²SCAN+rVV10": 3.83, "PBEsol": 3.71, "rev-vdW-DF2": 3.67}, "binding per atom, against free atoms": {"r²SCAN+rVV10": 4.47, "PBEsol": 5.22, "rev-vdW-DF2": 4.59}}, "agreement_on_the_sign": {"heaped less flat, for the whole cluster (positive if flat is lower)": "all 3 methods agree", "binding per atom, against lone adatoms": "all 3 methods agree"}, "reacted_over_the_lowest_intact_in_r²SCAN+rVV10_eV": -6.47, "structures_in_r²SCAN+rVV10": {"surface_cell_ang": [[14.16, 0.0], [7.08, 12.26]], "flat": {"shape": "planar", "raised_atoms": 0, "distances_between_neighbours_ang": [2.56, 2.57, 2.57], "each_atom's_nearest_in_the_slab_ang": ["Te 2.65, Te 2.67", "Te 2.65, Te 2.66", "Te 2.66, Te 2.66, Te 3.02"], "heights_over_the_clean_slab's_highest_atom_but_H_ang": [1.67, 1.73, 1.62], "largest_move_of_a_slab_atom_but_H_ang": 0.32, "bader_charge_e": 1.54, "atoms'_Hirshfeld_moments_muB": [0.3, 0.3, 0.3], "moment_of_the_cell_muB": 1.0, "highest_filled_and_lowest_empty_level_on_the_mesh_from_the_vacuum_eV": [-3.93, -3.73], "binding_within_the_cluster_lifted_off_and_frozen_eV": 8.99, "binding_of_that_frozen_cluster_to_the_slab_eV": 4.43, "distance_to_its_periodic_image_ang": 11.6, "atoms_from_its_middle_ang": ["Ta 0.03 -1.48 0.00", "Ta 1.27 0.76 0.06", "Ta -1.30 0.72 -0.05"], "nearest_slab_atoms_ang": ["Te 2.09 -1.13 -1.63", "Te 0.04 2.33 -1.69", "Te -1.96 -1.21 -1.76", "Te -3.51 2.05 -1.62", "Te 0.05 -4.09 -1.63", "Te 3.58 2.07 -1.63", "Mo -1.66 0.97 -3.37"]}, "heaped": {"shape": "planar", "raised_atoms": 1, "distances_between_neighbours_ang": [2.5, 2.52, 2.61], "each_atom's_nearest_in_the_slab_ang": ["Te 2.67, Te 2.71, Te 3.00", "Te 4.30", "Te 2.65, Te 2.75"], "heights_over_the_clean_slab's_highest_atom_but_H_ang": [1.75, 3.91, 1.81], "largest_move_of_a_slab_atom_but_H_ang": 0.28, "bader_charge_e": 1.05, "atoms'_Hirshfeld_moments_muB": [-0.6, 0.8, 0.6], "moment_of_the_cell_muB": 1.0, "highest_filled_and_lowest_empty_level_on_the_mesh_from_the_vacuum_eV": [-3.83, -3.49], "binding_within_the_cluster_lifted_off_and_frozen_eV": 9.11, "binding_of_that_frozen_cluster_to_the_slab_eV": 3.32, "distance_to_its_periodic_image_ang": 11.6, "atoms_from_its_middle_ang": ["Ta -0.71 1.08 -0.74", "Ta 0.14 0.10 1.42", "Ta 0.58 -1.19 -0.68"], "nearest_slab_atoms_ang": ["Te -1.27 -0.81 -2.54", "Te 0.85 2.47 -2.46", "Te 2.58 -0.61 -2.47", "Te -2.82 2.39 -2.43", "Te 0.72 -3.71 -2.43"]}, "reacted": {"shape": "planar", "distances_between_neighbours_ang": [2.68, 2.92, 2.98], "each_atom's_nearest_in_the_slab_ang": ["Mo 2.62, Te 2.63, Mo 2.67, Te 2.75, Te 2.83, Te 2.83", "Mo 2.53, Te 2.66, Te 2.77, Mo 2.77, Te 2.77, Te 2.88"], "heights_over_the_clean_slab's_highest_atom_but_H_ang": [-0.81, -0.46, -0.43], "slab_bonds_parted": {"Mo–Te": 4}, "largest_move_of_a_slab_atom_but_H_ang": 1.79, "bader_charge_e": 2.83, "atoms'_Hirshfeld_moments_muB": [0.0, 0.3, 0.2], "moment_of_the_cell_muB": 1.0, "highest_filled_and_lowest_empty_level_on_the_mesh_from_the_vacuum_eV": [-4.66, -4.35], "distance_to_its_periodic_image_ang": 11.2, "atoms_from_its_middle_ang": ["Ta 0.14 -1.73 -0.25", "Ta -1.41 0.80 0.11", "Ta 1.27 0.93 0.14"], "nearest_slab_atoms_ang": ["Mo 2.48 -0.85 -1.19", "Mo -0.31 2.78 -1.19", "Te -3.93 0.21 0.56", "Mo -0.66 -4.01 -1.35", "Te 1.81 3.50 0.58", "Mo -2.28 -1.30 -1.31", "Te 2.24 -2.79 1.03", "Te -0.06 -0.13 2.32", "Te -2.08 -3.01 0.79", "Te 3.86 0.29 0.85", "Te -0.08 0.26 -2.32", "Te -1.99 3.48 0.81", "Te 1.46 -2.87 -2.69", "Mo 3.68 2.14 -1.21", "Mo -3.63 2.47 -1.19"]}}, "lone_adatom": {"binding_against_the_free_atom_eV": {"r²SCAN+rVV10": 2.44}, "in_r²SCAN+rVV10": {"each_atom's_nearest_in_the_slab_ang": ["Te 2.68, Te 2.68, Te 2.68"], "heights_over_the_clean_slab's_highest_atom_but_H_ang": [1.62], "largest_move_of_a_slab_atom_but_H_ang": 0.14, "bader_charge_e": 0.6, "atoms'_Hirshfeld_moments_muB": [2.8], "moment_of_the_cell_muB": 5.0, "highest_filled_and_lowest_empty_level_on_the_mesh_from_the_vacuum_eV": [-4.37, -3.73]}}, "free_atom's_unpaired_electrons": {"r²SCAN+rVV10": 3.0, "PBEsol": 3.0, "rev-vdW-DF2": 3.0, "HSE06+D3(BJ)": 3.0}, "bulk_metal_cohesive_energy_eV": {"r²SCAN+rVV10": 8.31, "PBEsol": 8.93, "rev-vdW-DF2": 8.26}, "clean_slab_in_r²SCAN+rVV10": {"band_edges_from_the_vacuum_on_a_3x3_mesh_through_Gamma_eV": [-5.07, -3.9]}, "other_runs": "Those of the lone adatom, the clean slab and the other references are in this pair's record of two atoms, and each smaller cluster's in its own.", "notes_on_the_results": {"doubts": ["With 1 and 3 Ta a reacted structure lies lower in r²SCAN+rVV10, so the intact ones that the energies use are only metastable.", "The program questioned the state or energy of the lone adatom in r²SCAN+rVV10 (unconfirmed_state) and the flat cluster in r²SCAN+rVV10 (unconfirmed_state)."]}, "run_times": ["relaxations with a learned potential, and not DFT, 4 runs (51 atoms): 1 to 16 s each on one shared H100.", "search for a cluster's structures on the learned potential PET-MAD-S v1.6.0 (51 atoms): 228 s on 8 vCPUs (AMD EPYC).", "search for a cluster's structures on the learned potential PET-OMat-S v1.0.0 (51 atoms): 258 s on 8 vCPUs (AMD EPYC).", "r²SCAN+rVV10 points of a first look at a cluster, in the DFT code, 6 runs (51 atoms): 331 to 1,583 s each on 8 vCPUs (AMD EPYC, AMD EPYC 9755, Intel Xeon).", "r²SCAN+rVV10 points of a first look at a cluster (first steps chosen on PET-MAD-S v1.6.0, corrected to them), in the DFT code, 4 runs (51 atoms): 294 to 847 s each on 8 vCPUs (AMD EPYC, AMD EPYC 9755).", "r²SCAN+rVV10 points of a first look at a cluster (first steps chosen on PET-OMat-S v1.0.0, corrected to them), in the DFT code, 5 runs (51 atoms): 459 to 824 s each on 8 vCPUs (AMD EPYC, AMD EPYC 9755, Intel Xeon).", "r²SCAN+rVV10 points that relax a cluster (first steps chosen on PET-MAD-S v1.6.0, corrected to them), in the DFT code, 3 runs (51 atoms): 353 to 561 s each on 8 vCPUs (AMD EPYC, Intel Xeon).", "r²SCAN+rVV10 points that relax a cluster (first steps chosen on PET-OMat-S v1.0.0, corrected to them), in the DFT code, 3 runs (51 atoms): 433 to 621 s each on 8 vCPUs (Intel Xeon).", "r²SCAN+rVV10 points that relax a cluster, with the search for lower states (first steps chosen on PET-MAD-S v1.6.0, corrected to them), in the DFT code, 2 runs (51 atoms): 1,104 to 1,604 s each on 16 vCPUs (AMD EPYC, Intel Xeon).", "r²SCAN+rVV10 points that relax a cluster, with the search for lower states (first steps chosen on PET-OMat-S v1.0.0, corrected to them), in the DFT code (51 atoms): 768 s on 16 vCPUs (AMD EPYC).", "PBEsol points that relax a cluster, with the search for lower states (first steps chosen on PET-MAD-S v1.6.0, corrected to them), in the DFT code, 2 runs (51 atoms): 225 to 528 s each on 16 vCPUs (AMD EPYC).", "rev-vdW-DF2 points that relax a cluster, with the search for lower states (first steps chosen on PET-MAD-S v1.6.0, corrected to them), in the DFT code, 2 runs (51 atoms): 461 to 728 s each on 16 vCPUs (AMD EPYC).", "r²SCAN+rVV10 single points of a cluster lifted off its slab, with the search for lower states, in the DFT code, 2 runs (3 atoms): 227 to 578 s each on 8 vCPUs (Intel Xeon)."]}